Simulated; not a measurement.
{"property": "nucleation of a metal on a surface: a small cluster, flat against heaped", "metal": "Cu", "atoms": 2, "substrate": "Si₀.₅Ge₀.₅(100)-(2×1), with one H on each dimer atom", "series": ["Cu clusters on Si₀.₅Ge₀.₅(100)-(2×1), with one H on each dimer atom, by the number of atoms", "Clusters of 2 atoms on Si₀.₅Ge₀.₅(100)-(2×1), with one H on each dimer atom, by the metal", "Clusters of 2 Cu atoms, by the substrate"], "slab": "The slab was cut from the bulk crystal, with 7 atomic layers and an H-capped back. The lowest 2 layers and their H are held. Its cell has 80 atoms. The alloy is one random arrangement, with each layer half Ge and every dimer Si–Ge, whereas Ge gathers at a real face.", "method": "Plane-wave PAW DFT, with a dipole correction, a 2×2 k-mesh shifted off Γ and 0.03 eV of Gaussian smearing, from which the energies are extrapolated to none. r²SCAN+rVV10 (cutoff 510 eV) chose the structures. PBEsol (510 eV) and rev-vdW-DF2 (510 eV) relaxed those again wherever they give a value, with no wider search. All are on r²SCAN+rVV10's lattice. HSE06+D3(BJ) (510 eV) gives single points on r²SCAN+rVV10's structures. In the DFT code each final energy had a search for lower electronic states with collinear spins, which doesn't try every magnetic order. There is no spin–orbit, zero-point or thermal term, and no vibrations were calculated. The free atom is in each method's lowest state, which needn't be the real atom's.", "search": "The learned potentials PET-MAD-S v1.6.0 and PET-OMat-S v1.0.0 (with D3) and a third one relaxed 406 random, grown and altered starts, some of them as deep as the lone adatom, and any that split or came within 4.3 Å of its periodic image was dropped. r²SCAN+rVV10 at 450 eV on a 1×1 k-mesh shifted off Γ began to relax 30 of their low structures, and went on with 8, of which 4 had the full settings. A potential also chose some of the relaxations' steps, but every structure here ends on DFT's own forces (at most 0.06 eV/Å, or 0.08 in the other relaxed methods).", "definitions": "A cluster is heaped if an atom sits on top of others, or stands over 1.2 Å above one and clearly further from the slab, so an upright one counts. Any other is called flat, and can be tilted, puckered or even three-dimensional. Either may be a saddle. One under which a bond of the slab has parted counts apart, as reacted. Reactions, alloying and defects weren't searched for. But for their difference, the energies are of the lower of flat and heaped, and a positive binding is a gain.", "known_errors": "This method missed our own marks against measurements. In r²SCAN+rVV10, dimers' binding on metals had a median error of 47% (0.09 eV; always guessing the measured median gives 34%), too strong in 6 of 14, with the right sign in 10 of 11 changes over 0.1 eV. Lone atoms' binding, nearly all on metals, had a median error of 26% (0.53 eV; always guessing the measured median gives 15%), too strong in 21 of 26, with the right sign in 48 of 62 changes over 0.1 eV. Whether the flat cluster of six is the lower gave the observed wetting in 50 of 59 pairs, and wrongly said 'wets' in 9 and 'does not wet' in 0, while guessing that metals alone are wetted gets 50. No nitride, silica or passivated face was among these. A search of twice the effort from another seed, on 25 random pairs of this sort, ended over 0.1 eV lower for 8 of 129 structures and as much higher for 1 (by at most 1.2 eV, or 11% of that one's binding against free atoms). It found 6 forms that the first hadn't, and missed 3. With a denser mesh (and a metal one layer thicker) or a wider sheet, the binding per atom of 12 clusters of four against free atoms moved by at most 0.09 eV (2%). Heaped less flat moved by at most 0.11 eV (10% of its mean size), but for one case whose new search missed the lowest heap, by 2.0 eV.", "doubts": ["Some of these results are doubtful; see the notes after them."], "note": "Its heaped form reaches 2.0 Å deeper than the flat one, into the surface or a hollow of it, and so isn't a mound on top.", "energies_eV": {"heaped less flat, for the whole cluster (positive if flat is lower)": {"r²SCAN+rVV10": 0.37, "PBEsol": 0.27, "rev-vdW-DF2": 0.35, "HSE06+D3(BJ)": 0.35}, "binding per atom, against lone adatoms": {"r²SCAN+rVV10": 0.4, "PBEsol": 0.28, "rev-vdW-DF2": 0.44, "HSE06+D3(BJ)": 0.45}, "binding of the last atom, against a lone adatom": {"r²SCAN+rVV10": 0.79, "PBEsol": 0.56, "rev-vdW-DF2": 0.88, "HSE06+D3(BJ)": 0.89}, "energy per atom over the bulk metal": {"r²SCAN+rVV10": 1.6, "PBEsol": 1.4, "rev-vdW-DF2": 1.41}, "binding per atom, against free atoms": {"r²SCAN+rVV10": 2.54, "PBEsol": 2.68, "rev-vdW-DF2": 2.18, "HSE06+D3(BJ)": 2.1}}, "agreement_on_the_sign": {"heaped less flat, for the whole cluster (positive if flat is lower)": "all 4 methods agree", "binding per atom, against lone adatoms": "all 4 methods agree"}, "reacted_over_the_lowest_intact_in_r²SCAN+rVV10_eV": -0.97, "structures_in_r²SCAN+rVV10": {"surface_cell_ang": [[11.07, 0.0], [0.0, 11.07]], "flat": {"shape": "a line", "raised_atoms": 0, "distances_between_neighbours_ang": [2.28], "each_atom's_nearest_in_the_slab_ang": ["H 1.75, Si 2.36, Si 2.40", "H 1.75, Si 2.37, Si 2.40"], "heights_over_the_clean_slab's_highest_atom_but_H_ang": [0.81, 0.82], "largest_move_of_a_slab_atom_but_H_ang": 0.07, "bader_charge_e": -0.05, "atoms'_Hirshfeld_moments_muB": [0.0, 0.0], "moment_of_the_cell_muB": 0.0, "highest_filled_and_lowest_empty_level_on_the_mesh_from_the_vacuum_eV": [-4.76, -3.49], "binding_within_the_cluster_lifted_off_and_frozen_eV": 2.22, "binding_of_that_frozen_cluster_to_the_slab_eV": 2.86, "distance_to_its_periodic_image_ang": 8.9, "atoms_from_its_middle_ang": ["Cu 0.34 -1.09 0.00", "Cu -0.34 1.09 0.00"], "nearest_slab_atoms_ang": ["H -0.19 2.75 0.55", "H 0.24 -2.75 0.55", "Si 0.58 -3.27 -0.90", "Si -0.53 3.27 -0.90", "Si -1.40 1.42 -2.11", "Si 1.46 -1.40 -2.10", "H -2.89 0.27 0.63", "H 2.93 -0.16 0.61", "Ge -3.27 0.59 -0.83", "Ge 3.32 -0.52 -0.83"]}, "heaped": {"shape": "a line", "raised_atoms": 1, "distances_between_neighbours_ang": [2.29], "each_atom's_nearest_in_the_slab_ang": ["Si 2.37, Si 2.38, Si 2.44, Si 2.45, Ge 2.59", "H 1.76, Ge 2.34, Ge 2.66"], "heights_over_the_clean_slab's_highest_atom_but_H_ang": [-1.16, 0.56], "largest_move_of_a_slab_atom_but_H_ang": 0.21, "bader_charge_e": -0.12, "atoms'_Hirshfeld_moments_muB": [0.0, 0.0], "moment_of_the_cell_muB": 0.0, "highest_filled_and_lowest_empty_level_on_the_mesh_from_the_vacuum_eV": [-4.19, -3.46], "binding_within_the_cluster_lifted_off_and_frozen_eV": 2.21, "binding_of_that_frozen_cluster_to_the_slab_eV": 2.51, "distance_to_its_periodic_image_ang": 9.9, "atoms_from_its_middle_ang": ["Cu 0.69 -0.32 -0.86", "Cu -0.69 0.32 0.86"], "nearest_slab_atoms_ang": ["H -1.36 1.68 1.73", "Ge -1.88 2.25 0.28", "Si 3.03 0.00 -0.99", "Si 2.11 -1.82 0.32", "Si 1.52 1.52 -2.22", "Si 0.24 -2.72 -0.89", "Ge -1.28 -1.30 -2.22", "Ge -2.71 0.18 -0.87", "Si 0.13 0.13 -3.60", "H 1.85 -1.49 1.75", "Ge 0.06 3.05 -1.00"]}, "reacted": {"shape": "a line", "distances_between_neighbours_ang": [2.6], "each_atom's_nearest_in_the_slab_ang": ["H 1.59, Si 2.38, Ge 2.39, Si 2.48", "H 1.59, Si 2.38, Si 2.49, Ge 2.56"], "heights_over_the_clean_slab's_highest_atom_but_H_ang": [0.87, 0.82], "slab_bonds_parted": {"Ge–H": 1}, "largest_move_of_a_slab_atom_but_H_ang": 0.38, "bader_charge_e": 0.57, "atoms'_Hirshfeld_moments_muB": [0.0, 0.0], "moment_of_the_cell_muB": 0.0, "highest_filled_and_lowest_empty_level_on_the_mesh_from_the_vacuum_eV": [-5.02, -3.49], "distance_to_its_periodic_image_ang": 9.4, "atoms_from_its_middle_ang": ["Cu -0.92 0.92 0.02", "Cu 0.92 -0.92 -0.02"], "nearest_slab_atoms_ang": ["H 0.08 0.05 0.91", "H 0.36 -2.60 0.48", "H -0.35 2.63 0.48", "H 2.62 -0.35 0.50", "Si -1.53 1.39 -2.23", "Si 1.43 -1.43 -2.29", "Ge -3.21 0.52 -0.51", "Si -0.58 3.17 -0.96", "Si 0.56 -3.20 -0.94", "Ge 3.28 -0.55 -0.95"]}}, "states_in_HSE06+D3(BJ)": {"flat": {"moment_of_the_cell_muB": 0.0, "highest_filled_and_lowest_empty_level_on_the_mesh_from_the_vacuum_eV": [-4.71, -3.29]}, "heaped": {"moment_of_the_cell_muB": 0.0, "highest_filled_and_lowest_empty_level_on_the_mesh_from_the_vacuum_eV": [-4.17, -3.26]}, "clean slab": {"band_edges_from_the_vacuum_on_a_2x2_mesh_through_Gamma_eV": [-5.22, -3.4]}, "D3's_part_of_heaped_less_flat_which_can_jump_with_coordination_eV": -0.16}, "lone_adatom": {"binding_against_the_free_atom_eV": {"r²SCAN+rVV10": 2.14, "PBEsol": 2.4, "rev-vdW-DF2": 1.74, "HSE06+D3(BJ)": 1.65}, "in_r²SCAN+rVV10": {"each_atom's_nearest_in_the_slab_ang": ["Si 2.40, Si 2.41, Si 2.42, Si 2.47, Ge 2.48, Si 2.68"], "heights_over_the_clean_slab's_highest_atom_but_H_ang": [-1.31], "largest_move_of_a_slab_atom_but_H_ang": 0.09, "bader_charge_e": -0.05, "atoms'_Hirshfeld_moments_muB": [0.2], "moment_of_the_cell_muB": 1.0, "highest_filled_and_lowest_empty_level_on_the_mesh_from_the_vacuum_eV": [-3.76, -3.56]}}, "free_atom's_unpaired_electrons": {"r²SCAN+rVV10": 1.0, "PBEsol": 1.0, "rev-vdW-DF2": 1.0, "HSE06+D3(BJ)": 1.0}, "bulk_metal_cohesive_energy_eV": {"r²SCAN+rVV10": 4.14, "PBEsol": 4.08, "rev-vdW-DF2": 3.6}, "clean_slab_in_r²SCAN+rVV10": {"band_edges_from_the_vacuum_on_a_2x2_mesh_through_Gamma_eV": [-5.02, -3.58]}, "notes_on_the_results": {"doubts": ["The lone adatom lies 1.3 Å below the slab's highest atom but H, and so in the surface or a hollow of it.", "An atom of the heaped cluster lies 1.2 Å below the slab's highest atom but H, and so in the surface or a hollow of it.", "In r²SCAN+rVV10 the lone adatom has sunk into the surface, while 2 of the 2 atoms of the cluster that the energies use lie over 1.5 Å higher. So its bindings against lone adatoms include the cost of bringing those up, and don't say how atoms bind when they meet on top of the surface.", "With 2 Cu a reacted structure lies lower in r²SCAN+rVV10, so the intact ones that the energies use are only metastable."]}, "run_times": ["relaxations with a learned potential, and not DFT, 6 runs (81 to 82 atoms): 1 to 9 s each on one shared H100.", "search for a cluster's structures on the learned potential PET-MAD-S v1.6.0, 2 runs (81 to 82 atoms): 143 to 592 s each on 8 vCPUs (AMD EPYC, Intel Xeon).", "search for a cluster's structures on the learned potential PET-OMat-S v1.0.0, 2 runs (81 to 82 atoms): 147 to 332 s each on 8 vCPUs (AMD EPYC).", "r²SCAN+rVV10 points of a first look at a cluster, in the DFT code, 14 runs (81 to 82 atoms): 96 to 382 s each on 8 vCPUs (AMD EPYC, AMD EPYC 9755, Intel Xeon).", "r²SCAN+rVV10 points of a first look at a cluster (first steps chosen on PET-MAD-S v1.6.0, corrected to them), in the DFT code, 11 runs (81 to 82 atoms): 111 to 445 s each on 8 vCPUs (AMD EPYC, AMD EPYC 9755, Intel Xeon).", "r²SCAN+rVV10 points of a first look at a cluster (first steps chosen on PET-OMat-S v1.0.0, corrected to them), in the DFT code, 11 runs (81 to 82 atoms): 102 to 340 s each on 8 vCPUs (AMD EPYC, AMD EPYC 9755, Intel Xeon).", "r²SCAN+rVV10 points that relax a cluster, in the DFT code, 4 runs (81 to 82 atoms): 42 to 226 s each on 8 vCPUs (AMD EPYC, AMD EPYC 9755, Intel Xeon).", "r²SCAN+rVV10 points that relax a cluster (first steps chosen on PET-MAD-S v1.6.0, corrected to them), in the DFT code, 3 runs (82 atoms): 35 to 109 s each on 8 vCPUs (AMD EPYC, AMD EPYC 9755, Intel Xeon).", "r²SCAN+rVV10 points that relax a cluster (first steps chosen on PET-OMat-S v1.0.0, corrected to them), in the DFT code, 3 runs (81 to 82 atoms): 83 to 213 s each on 8 vCPUs (AMD EPYC, AMD EPYC 9755, Intel Xeon).", "r²SCAN+rVV10 points that relax a cluster, with the search for lower states (first steps chosen on PET-OMat-S v1.0.0, corrected to them), in the DFT code, 3 runs (81 to 82 atoms): 212 to 1,674 s each on 16 vCPUs (AMD EPYC, Intel Xeon).", "r²SCAN+rVV10 points that relax a cluster, with the search for lower states, in the DFT code (82 atoms): 528 s on 16 vCPUs (Intel Xeon).", "r²SCAN+rVV10 points that relax a cluster, with the search for lower states (first steps chosen on PET-MAD-S v1.6.0, corrected to them), in the DFT code, 2 runs (82 atoms): 158 to 430 s each on 16 vCPUs (AMD EPYC, Intel Xeon).", "search for a cluster's structures at the lone adatom's depth, on the learned potential PET-MAD-S v1.6.0, 2 runs (82 atoms): 68 to 120 s each on 16 vCPUs (Intel Xeon).", "search for a cluster's structures at the lone adatom's depth, on the learned potential PET-OMat-S v1.0.0, 2 runs (82 atoms): 80 to 89 s each on 16 vCPUs (AMD EPYC).", "r²SCAN+rVV10 points of a first look at a cluster (first steps chosen on PET-MAD-S v1.6.0, corrected to them), in the DFT code (82 atoms): 31 s on one H100.", "r²SCAN+rVV10 points of a first look at a cluster (first steps chosen on PET-OMat-S v1.0.0, corrected to them), in the DFT code (82 atoms): 24 s on one H100.", "PBEsol points that relax a cluster, with the search for lower states, in the DFT code (82 atoms): 250 s on 16 vCPUs (Intel Xeon Platinum 8259CL).", "rev-vdW-DF2 points that relax a cluster, with the search for lower states, in the DFT code (82 atoms): 114 s on 16 vCPUs (AMD EPYC).", "HSE06+D3(BJ) single point of a cluster on its slab, with the search for lower states, in the DFT code, 3 runs (81 to 82 atoms): 868 to 1,879 s each on 32 vCPUs (AMD EPYC 9755, Intel Xeon).", "r²SCAN+rVV10 single points of a cluster lifted off its slab, with the search for lower states, in the DFT code, 2 runs (2 atoms): 48 to 61 s each on 8 vCPUs (AMD EPYC, Intel Xeon).", "PBEsol points that relax a cluster, with the search for lower states (first steps chosen on PET-MAD-S v1.6.0, corrected to them), in the DFT code (82 atoms): 161 s on 16 vCPUs (Intel Xeon 6975P-C).", "rev-vdW-DF2 points that relax a cluster, with the search for lower states (first steps chosen on PET-MAD-S v1.6.0, corrected to them), in the DFT code (82 atoms): 279 s on 16 vCPUs (AMD EPYC).", "r²SCAN+rVV10 points that relax a cluster, with the search for lower states, in the DFT code, 2 runs (82 atoms): 33 to 36 s each on one H100.", "r²SCAN+rVV10 relaxation of a clean slab (80 atoms): 257 s on 16 vCPUs (AMD EPYC 9755).", "test of whether clusters break a slab's bonds, on the learned potential PET-MAD-S v1.6.0 (84 atoms): 244 s on 4 vCPUs (AMD EPYC).", "test of whether clusters break a slab's bonds, on the learned potential PET-OMat-S v1.0.0 (84 atoms): 183 s on 4 vCPUs (AMD EPYC).", "drawing of a cluster's random starts, 14 runs (81 to 86 atoms): 2 to 4 s each on 4 vCPUs (AMD EPYC, Intel Xeon).", "PBEsol relaxation of a clean slab, 2 runs (80 atoms): 65 to 124 s each on 16 vCPUs (Intel Xeon).", "PBEsol points that relax a cluster, with the search for lower states (first steps chosen on PET-OMat-S v1.0.0, corrected to them), in the DFT code (81 atoms): 453 s on 16 vCPUs (Intel Xeon).", "rev-vdW-DF2 relaxation of a clean slab, 2 runs (80 atoms): 36 to 201 s each on 16 vCPUs (AMD EPYC, AMD EPYC 9755).", "rev-vdW-DF2 points that relax a cluster, with the search for lower states (first steps chosen on PET-OMat-S v1.0.0, corrected to them), in the DFT code (81 atoms): 234 s on 16 vCPUs (Intel Xeon).", "r²SCAN+rVV10 single point of a clean slab, with the search for lower states, in the DFT code (80 atoms): 83 s on 16 vCPUs (AMD EPYC 9R45).", "r²SCAN+rVV10 states of a free atom in the DFT code (1 atoms): 30 s on 8 vCPUs (AMD EPYC).", "r²SCAN+rVV10 relaxation of a bulk metal in the DFT code (1 atoms): 10 s on 8 vCPUs (AMD EPYC).", "r²SCAN+rVV10 single point of a clean slab, for its band edges, in the DFT code (80 atoms): 14 s on 32 vCPUs (AMD EPYC).", "PBEsol single point of a clean slab, with the search for lower states, in the DFT code (80 atoms): 54 s on 16 vCPUs (AMD EPYC).", "PBEsol states of a free atom in the DFT code (1 atoms): 11 s on 8 vCPUs (AMD EPYC).", "PBEsol relaxation of a bulk metal in the DFT code (1 atoms): 8 s on 8 vCPUs (AMD EPYC).", "rev-vdW-DF2 single point of a clean slab, with the search for lower states, in the DFT code (80 atoms): 74 s on 16 vCPUs (AMD EPYC).", "rev-vdW-DF2 states of a free atom in the DFT code (1 atoms): 20 s on 8 vCPUs (AMD EPYC).", "rev-vdW-DF2 relaxation of a bulk metal in the DFT code (1 atoms): 8 s on 8 vCPUs (AMD EPYC).", "HSE06+D3(BJ) single point of a clean slab, with the search for lower states, in the DFT code (80 atoms): 875 s on 32 vCPUs (Intel Xeon).", "HSE06+D3(BJ) states of a free atom in the DFT code (1 atoms): 29 s on 8 vCPUs (AMD EPYC).", "HSE06+D3(BJ) single point of a clean slab, for its band edges, in the DFT code (80 atoms): 74 s on 32 vCPUs (AMD EPYC 9755)."]}